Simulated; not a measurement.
{"material": "amorphous Si₅₀Ta₃₉Sc₁₁ oxide", "family": "silicate, aluminate and oxynitride glasses", "design": {"Al": 0, "Mg": 0, "Sr": 0, "La": 0, "Y": 0, "Sc": 11, "Ta": 39, "Ti": 0, "nitrogen": 0}, "nominal_atomic_percent": {"Si": 15.92, "Ta": 12.42, "Sc": 3.5, "O": 68.15}, "method": "One small cell of this glass, which a learned potential quenched from the melt. r²SCAN in the DFT code relaxed the atoms without spin, in a cell whose volume the potential had set, and HSE06 was run on the result. A gap lies between a cell's highest filled and lowest empty levels at Γ, so tail and defect states count. The formation energy is from the elements' crystals and O₂ and N₂ molecules, with no correction. The quench is many orders of magnitude faster than any real melt's, and the glass has no hydrogen or pores, so a deposited film may be denser or lighter. This composition may crystallise or unmix when it is really melted.", "check_against_measurements": "None of these values has been checked against measurements.", "atoms_in_the_cell": {"O": 55, "Sc": 4, "Si": 12, "Ta": 10}, "shows_crystalline_order": false, "formation_energy_ev_per_atom": -3.04, "r2scan_gap_ev": 4.027, "hse06_gap_ev": 5.113, "relaxation": {"converged": true, "steps": 16, "energy_change_ev": -0.25, "largest_force_left_ev_per_angstrom": 0.055}, "structure_from_the_learned_potential": {"cubic_cell_side_angstrom": 10.682, "positions_angstrom": {"O": [[8.867, 0.347, 9.031], [7.441, 6.028, 8.366], [6.85, 3.48, 6.485], [6.106, 10.497, 9.752], [8.087, 2.541, 1.334], [8.804, 7.896, 9.45], [3.682, 8.497, 0.571], [2.123, 6.56, 7.561], [3.742, 2.677, 5.446], [5.867, 1.027, 2.888], [1.441, 9.72, 10.68], [1.146, 4.219, 8.246], [1.682, 8.321, 5.537], [5.828, 6.4, 2.875], [0.835, 0.697, 8.693], [6.326, 9.787, 4.88], [4.981, 2.257, 0.766], [7.506, 8.587, 6.98], [10.677, 0.019, 2.858], [1.201, 4.719, 1.678], [9.517, 4.896, 7.151], [1.388, 7.204, 0.821], [4.98, 9.563, 7.174], [8.732, 6.38, 1.344], [5.582, 9.051, 2.276], [7.489, 4.752, 3.784], [9.34, 2.324, 5.817], [6.7, 4.943, 0.13], [8.052, 8.564, 3.225], [9.782, 2.675, 8.571], [1.812, 3.851, 4.035], [6.851, 0.455, 7.087], [2.542, 5.345, 10.02], [3.65, 6.061, 1.542], [3.81, 4.64, 7.755], [2.052, 9.063, 2.591], [3.311, 0.147, 9.171], [10.074, 4.937, 3.845], [6.509, 7.593, 0.12], [9.62, 5.052, 9.749], [10.472, 2.588, 2.905], [10.404, 7.594, 7.184], [1.757, 9.033, 8.094], [7.079, 2.574, 9.3], [1.458, 1.434, 4.845], [8.161, 10.448, 1.217], [10.4, 1.482, 0.224], [8.359, 6.451, 5.482], [10.353, 10.135, 5.335], [5.356, 3.683, 2.774], [4.844, 2.14, 7.797], [8.459, 0.873, 3.622], [3.346, 1.95, 2.959], [10.443, 7.627, 3.576], [5.113, 4.975, 5.071]], "Sc": [[7.823, 9.575, 10.063], [8.673, 6.633, 3.322], [8.69, 4.351, 5.337], [7.939, 2.056, 7.53]], "Si": [[2.6, 2.467, 4.32], [10.159, 1.245, 9.321], [2.424, 5.222, 8.411], [2.128, 8.646, 1.014], [4.857, 2.163, 2.415], [10.225, 4.276, 8.462], [1.829, 10.202, 9.175], [1.319, 7.88, 7.071], [2.188, 5.779, 0.875], [5.899, 4.961, 3.644], [0.523, 4.107, 3.057], [6.455, 9.68, 6.458]], "Ta": [[9.392, 1.149, 1.79], [4.996, 0.364, 8.397], [0.724, 9.036, 4.008], [6.985, 10.05, 3.121], [8.585, 7.019, 7.233], [5.116, 7.46, 1.376], [8.14, 6.263, 10.297], [6.641, 3.102, 0.283], [10.225, 1.165, 4.617], [4.922, 3.675, 6.544]]}}, "structure_relaxed_by_dft": {"cubic_cell_side_angstrom": 10.682, "positions_angstrom": {"O": [[9.06, 0.411, 8.889], [7.428, 6.1, 8.342], [6.838, 3.431, 6.52], [6.177, 10.46, 9.778], [8.106, 2.525, 1.372], [8.678, 7.981, 9.587], [3.655, 8.446, 0.538], [2.217, 6.702, 7.678], [3.74, 2.654, 5.434], [5.861, 1.018, 2.79], [1.425, 9.709, 10.642], [1.114, 4.368, 8.156], [1.621, 8.286, 5.539], [5.799, 6.349, 2.896], [1.02, 0.904, 8.78], [6.357, 9.927, 4.878], [4.954, 2.308, 0.731], [7.577, 8.612, 6.914], [0.029, 0.004, 2.897], [1.136, 4.724, 1.674], [9.436, 4.907, 7.12], [1.342, 7.191, 0.762], [5.049, 9.559, 7.168], [8.707, 6.384, 1.357], [5.577, 9.027, 2.294], [7.476, 4.675, 3.752], [9.335, 2.306, 5.851], [6.774, 4.808, 0.077], [8.014, 8.546, 3.28], [9.816, 2.788, 8.627], [1.828, 3.848, 4.011], [6.896, 0.46, 7.147], [2.527, 5.311, 10.038], [3.569, 6.043, 1.598], [3.787, 4.65, 7.748], [2.038, 9.005, 2.547], [3.4, 0.006, 9.168], [10.082, 4.957, 3.864], [6.321, 7.325, 0.14], [9.629, 5.205, 9.703], [10.471, 2.591, 2.935], [10.403, 7.502, 7.26], [1.593, 9.182, 8.014], [7.094, 2.417, 9.301], [1.455, 1.424, 4.838], [8.223, 10.449, 1.261], [10.381, 1.466, 0.25], [8.279, 6.408, 5.444], [10.325, 10.104, 5.351], [5.296, 3.659, 2.806], [4.847, 2.088, 7.78], [8.483, 0.868, 3.642], [3.323, 1.904, 2.947], [10.442, 7.666, 3.515], [5.152, 4.906, 5.117]], "Sc": [[8.004, 9.776, 10.003], [8.647, 6.618, 3.317], [8.647, 4.304, 5.309], [7.98, 2.068, 7.525]], "Si": [[2.596, 2.453, 4.298], [10.276, 1.374, 9.326], [2.43, 5.284, 8.426], [2.106, 8.611, 0.961], [4.824, 2.155, 2.375], [10.208, 4.393, 8.439], [1.852, 10.247, 9.167], [1.285, 7.898, 7.095], [2.141, 5.769, 0.88], [5.881, 4.915, 3.654], [0.517, 4.113, 3.067], [6.518, 9.72, 6.44]], "Ta": [[9.418, 1.169, 1.855], [5.073, 0.322, 8.418], [0.757, 9.025, 3.973], [6.977, 10.038, 3.093], [8.555, 6.982, 7.179], [5.034, 7.42, 1.438], [8.077, 6.309, 10.324], [6.679, 3.011, 0.27], [10.228, 1.114, 4.67], [4.889, 3.641, 6.566]]}}, "run_times": ["a learned potential's quench at 7 K/ps in LAMMPS, 4 melts to a run, 4 runs (402 atoms): 3,813 to 3,920 s each on 4 vCPUs (AMD EPYC).", "a learned potential's quench of 6 small cells in LAMMPS (79 atoms): 157 s on 4 vCPUs (AMD EPYC).", "r²SCAN relaxation, 6 runs (78 to 81 atoms): 33 to 177 s each on 16 vCPUs (AMD EPYC, Intel Xeon).", "r²SCAN single point, 6 runs (78 to 81 atoms): 5 to 18 s each on 16 vCPUs (AMD EPYC, Intel Xeon).", "HSE06 single point, 6 runs (78 to 81 atoms): 12 to 33 s each on 16 vCPUs (AMD EPYC, Intel Xeon)."]}